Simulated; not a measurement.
{"reaction": "Ir(CH2CHCH2)(CO)2 + SiH2Cl2 → IrH(CH2CHCH2)(SiHCl2)(CO)2", "what": "Oxidative addition in the gas: the metal inserts into the Si–H bond of SiH2Cl2.", "abbreviations": {"CH2CHCH2": "allyl"}, "about": "One reaction of two uncharged molecules in the gas. The first is a precursor for atomic layer or chemical vapour deposition, a fragment of one or the product of its earlier exchanges, and the other a co-reactant, etchant, by-product or radical that it may meet. Such reactions run where doses overlap, and are only analogues of those on a surface. The reaction was listed by rule, so the same pair may react faster in another way, and its molecules may never have been made. Each is taken as a monomer, though some, such as BH3 and many of Al's, dimerise. Formulas show which atoms are joined, and no multiple bonds.", "method": {"program": "PySCF 2.15.1, in Gaussian basis sets with density fitting. Elements beyond Kr have scalar-relativistic core potentials, and lighter ones no relativity.", "search": "The learned potential OrbMol-v2 searched each molecule's shapes, conformers and spins. It sought the path from random guesses with the bonds half made, and by drawing the free molecules together, and followed each saddle down on both sides. Isomers of one complex are taken to interconvert freely.", "structures": "The lowest few forms of each molecule and the lowest path's saddles were relaxed in ωB97X-D3(BJ), in def2-TZVP with def2-SVP on C and H. So were that path's intermediates, and the reactants' complex and the deepest one where the potential binds them by over 34 kJ/mol, in one whole spin. That functional also gave the harmonic vibrations (by finite differences), the dipoles, the Mayer bond orders and the Hirshfeld charges, whose free atoms are spherical, spin-restricted Hartree–Fock ones.", "energies": "Single points on those structures in def2-TZVPD, with no counterpoise correction. ωB97M-V is the main method, and each molecule has the spin that is lowest in it. Open shells are unrestricted, and so is a singlet saddle, pair's complex or molecule with a partly filled d shell, where ωB97X-D3(BJ) finds that lower. Those states were tested for stability only in that functional, from which the others start. The d⁰ molecules of Cr, Ru and Os were tested too, unless a doubt says otherwise, but are taken as open shells only where all four functionals prefer that by 8 kJ/mol or more, since exact exchange favours it. Other singlet molecules are restricted and untested. r²SCAN has no exact exchange, and usually puts barriers too low. Spin–orbit coupling is left out, but for the levels of free O, OH and halogen atoms, which are from separate first-order PBE0 runs in our DFT code.", "thermal_terms": "Ideal gases at 1 bar, of rigid rotors with unscaled harmonic vibrations, each in one conformer. The entropy of modes under about 100 cm⁻¹ is damped by Grimme's formula. All the methods share these terms.", "rates": "Transition-state theory from the free reactants over each saddle, with Eckart's tunnelling. That is in series with their meeting, as hard spheres 5 Å across, and with the products' parting, by detailed balance with such a meeting (or for a single product, with its falling apart at kT/h). They're forward rates, in the limit of high pressure, with any complex in a steady state. An error of 10 kJ/mol changes one eightfold at 300 °C. The shared entropies' error can be tenfold too, and isn't in the spread."}, "known_errors": ["Against measurements on small molecules, ωB97M-V missed three of our five marks. Its reaction enthalpies are off by 7 kJ/mol on average (8%) in 27 cases with no transition metal, which passed, and by 20 (24%) in 14 with one, which missed. Its 16 rates of abstraction are off threefold on average, which passed. Its 12 other rates are off twentyfold, and their changes between like cases by 106%, which missed. The worst are its only two of transition metals: Ti(NMe2)4 with NH3 is ten million times too slow, for no known reason, and Fe(CO)4 with H2, which changes spin, 20,000 times too fast. Its 20 activation energies are off by 7 kJ/mol (42%), which missed. In that order CCSD(T), which lacks that Ti case, is off by 6%, 16%, elevenfold, eightfold and 21%. Four more cases have no calculated rate. Nearly all the rates are of silanes and germanes, and none is of Mo, W, Ru, Rh or Ir, nor of an exchange between centres, a silylation, an addition to an oxo or a transfer of O.", "In 47 random cases with a rate, most of them small, a separate search from other random starts gave one over ten times higher in 1 (2%), by 300,000 times, and over ten times lower in 2.", "DFT refines only the potential's lowest saddle for a stage, unless that fails. "], "molecules": {"Ir(CH2CHCH2)(CO)2": {"spin": "singlet", "charges_e": ["Ir -0.00"], "dipole_D": 2.63, "symmetry_number": 1}, "SiH2Cl2": {"spin": "singlet", "reacting_bonds": ["Si–H 1.47 Å, order 0.94"], "charges_e": ["Si +0.35"], "dipole_D": 1.23, "symmetry_number": 2}, "IrH(CH2CHCH2)(SiHCl2)(CO)2": {"spin": "singlet", "reacting_bonds": ["Ir–Si 2.33 Å, order 0.78", "Ir–H 1.62 Å, order 0.75"], "charges_e": ["Ir +0.05"], "dipole_D": 5.45, "symmetry_number": 1}}, "the_parted_bond_in_the_product": "Si–H 2.51 Å, order 0.12", "reaction_enthalpy_at_298_K_kJ_mol": {"ωB97M-V": -107.6, "PW6B95-D3(BJ)": -84.9, "PBE0-D3(BJ)": -100.4, "r²SCAN-D4": -93.3, "range": "22.7 kJ/mol, 24% of their mean size", "signs": "agree"}, "of_which_zero_point_kJ_mol": 6.7, "reaction_entropy_at_298_K_J_mol_K": -173.7, "ωB97M-V_reaction_free_energy_at_1_bar_kJ_mol": {"100 °C": -42.1, "200 °C": -23.9, "300 °C": -5.8, "400 °C": 12.2}, "paths": [{"whole_spin": "singlet", "tries": 208, "path": "The lowest found. A lower one may exist.", "stages": [{"imaginary_mode_cm-1": "78i", "enthalpy_over_the_free_reactants_at_298_K_kJ_mol": {"ωB97M-V": -4.3, "PW6B95-D3(BJ)": -2.8, "PBE0-D3(BJ)": -7.9, "r²SCAN-D4": -5.7, "range": "5.1 kJ/mol, of values near zero", "signs": "agree"}, "of_which_zero_point_kJ_mol": 1.7, "entropy_at_298_K_J_mol_K": -170.8, "parting": ["Si–H 1.48 Å, order 0.88"], "forming": ["Ir–Si 3.08 Å, order 0.14", "Ir–H 2.29 Å, order 0.06"], "charge_on_the_first_reactants_atoms_e": 0.05, "structure_Å": "Ir 0.00 0.00 0.00; C 1.45 -0.89 -1.37; H 1.27 -0.90 -2.45; H 1.71 -1.86 -0.94; C 2.00 0.29 -0.78; H 2.11 1.20 -1.39; C 2.08 0.36 0.63; H 2.36 -0.53 1.20; H 2.36 1.31 1.09; C -1.52 -0.25 -1.09; O -2.41 -0.36 -1.80; C -0.87 1.06 1.32; O -1.37 1.73 2.10; Cl -0.43 -4.50 2.04; Si -0.88 -2.76 1.05; H -1.00 -3.11 -0.38; H 0.20 -1.80 1.39; Cl -2.67 -2.07 1.74"}]}], "rates": {"°C": [100, 200, 300, 400], "log10_rate_constant_cm3_per_molecule_and_s": {"ωB97M-V": [-14.9, -15.0, -15.0, -15.0], "PW6B95-D3(BJ)": [-15.1, -15.1, -15.2, -15.2], "PBE0-D3(BJ)": [-14.4, -14.6, -14.7, -14.7], "r²SCAN-D4": [-14.7, -14.8, -14.9, -14.9], "range": [0.7, 0.5, 0.5, 0.5]}, "ωB97M-V_log10_chance_per_collision": [-5.3, -5.4, -5.5, -5.6], "ωB97M-V_limited_at_300_°C_by": "a saddle", "ωB97M-V_tunnelling_factor_at_the_highest_saddle": [1.0, 1.0, 1.0, 1.0]}, "doubts": ["A single product has to lose its energy in collisions, so at a reactor's low pressure the rate can be far lower, or the product may fall apart in another way.", "Some of these results are doubtful; see the notes after them."], "notes_on_the_results": {"doubts": ["Its highest saddle lies below the free reactants in electronic energy, where transition-state theory overstates the rate. No barrier was sought on the way into the complex before it."]}, "run_times": ["search over shapes, conformers and spins, with the learned potential OrbMol-v2, 3 runs (5 to 18 atoms): 13 to 145 s each on 4 vCPUs (AMD EPYC, Intel Xeon).", "ωB97X-D3(BJ) relaxations and vibrations, and single points in four functionals, in PySCF (13 atoms): 795 s on 8 vCPUs (AMD EPYC).", "ωB97X-D3(BJ) relaxations and vibrations, and single points in four functionals, in PySCF (5 atoms): 66 s on 4 vCPUs (AMD EPYC).", "ωB97X-D3(BJ) relaxations and vibrations, and single points in four functionals, in PySCF (18 atoms): 4,621 s on 16 vCPUs (Intel Xeon).", "search for a reaction's path, with the learned potential OrbMol-v2, 2 runs (18 atoms): 500 to 820 s each on 16 vCPUs (AMD EPYC).", "ωB97X-D3(BJ) saddle search and vibrations, and single points in four functionals, in PySCF (18 atoms): 887 s on 16 vCPUs (AMD EPYC)."]}